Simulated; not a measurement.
{"formula": "LaCuAl2Si", "space_group": "I4mm", "property": "orbital make-up of the electronic states", "method": {"name": "r²SCAN, with Löwdin's projections of the states", "program": "our DFT code", "known_error": "In our tests on 61 crystals, our DFT code and VASP agreed within 0.05 eV on a centre and 1 point on a share nine times in ten, but another choice of orbitals often changes a share by 10 to 60% of itself, and typically moves a centre by 0.1 eV, or by 0.3 for an early metal's d and 0.7 for a metal's p."}, "notes": ["Our DFT code projects the states on free atoms' orbitals, made orthogonal by Löwdin's method, and our own script averages over energy, so counts and shares are approximate.", "A shell's centre is the mean energy of the middle 80% of its filled states, over all its element's atoms, and its marks are the means around their 10% and 90% points. Its count includes its share of the bonds, so a formally empty shell has one too.", "Energies are from the Fermi level, and states are counted down to −12 eV, or −17 for La 5d, Al 3p and Si 3p. A shell may have gaps between its marks, so its centre is a mean and needn't be a level. Weight in a distant band can pull a mark far out, and the centre too.", "Densities of states are of both spins, and are converged to about 5%, except beside narrow peaks and in dips. Those at the Fermi level are averaged over about 0.1 eV, so beside a steep edge they take in its tail.", "The rest of the states lies in shells that aren't named, such as most elements' outer s, or in no orbital, as between the atoms. Most metals' empty p shells aren't projected on, so their neighbours' counts and shares take in part of that weight.", "The d shell of La is wide enough to take in part of the neighbours' states, so its weight in the filled states and at the Fermi level can be too high.", "The f shell of La is empty in the free atom, so its count is mixed in from other states, and its weight in the filled states and at the Fermi level depends much on the projection."], "values": {"filled_shells": {"La 5d": {"electrons_per_atom": 2.4, "centre_eV": -2.81, "lower_mark_eV": -7.2, "upper_mark_eV": -0.6}, "La 4f": {"electrons_per_atom": 0.2, "centre_eV": -2.06, "lower_mark_eV": -5.3, "upper_mark_eV": -0.2}, "Cu 3d": {"electrons_per_atom": 9.7, "centre_eV": -4.05, "lower_mark_eV": -4.7, "upper_mark_eV": -3.2}, "Al 3p": {"electrons_per_atom": 2.1, "centre_eV": -3.68, "lower_mark_eV": -8.3, "upper_mark_eV": -1.0}, "Si 3p": {"electrons_per_atom": 2.9, "centre_eV": -3.42, "lower_mark_eV": -6.4, "upper_mark_eV": -1.2}}, "states_at_the_fermi_level_per_eV_per_atom": 0.28, "mean_states_per_eV_per_atom_in_ranges_from_the_fermi_level": {"−1.5 to 0 eV": 0.33, "−0.3 to 0 eV": 0.3, "0 to 0.3 eV": 0.36, "0 to 1.5 eV": 0.46}, "shares_at_the_fermi_level_percent": {"La 5d": 27, "Al 3p": 20, "Si 3p": 19, "La 4f": 8, "Cu 3d": 4, "the rest": 22}, "states_at_the_fermi_level_per_eV_per_atom_of_its_element": {"La 5d": 0.38, "La 4f": 0.11, "Cu 3d": 0.052, "Al 3p": 0.14, "Si 3p": 0.27}}, "structure": {"cell": {"a": 4.21, "c": 10.526}, "sites": [["La", "2a", 0, 0, 0], ["Cu", "2a", 0, 0, 0.3698], ["Al", "4b", 0, 0.5, 0.2482], ["Si", "2a", 0, 0, 0.5946]], "relaxed_in": "r²SCAN", "starting_structure": "a guess, made by putting other elements into another crystal's structure, and relaxing or resizing it with learned potentials"}, "ground_state": {"method": "r²SCAN", "program": "our DFT code", "energy_above_hull_meV_per_atom": 1, "magnetic_order": "none"}, "notes_on_the_results": {"notes": ["Within 1.5 eV of the Fermi level the density of states, per eV and atom and averaged over about 0.1 eV, is highest (0.68) at the upper end of that range. Within 1.5 eV of the Fermi level it is lowest (0.19) at −0.45 eV."]}, "run_times": {"this_property": ["Our DFT code, r²SCAN single point with density of states (5 atoms, 9×9×9 k-mesh, 17×17×17 k-mesh for the density of states): 38 s on 4 vCPUs (AMD EPYC)."]}}